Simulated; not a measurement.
{"title": "Ordered monolayers of R–PO(OH)₂ (R = undec-10-enyl) on bare AlN(10-10)", "method": "Plane-wave PAW DFT in VASP 6.6.1, at 0 K with no vibrations. rev-vdW-DF2 relaxed the structures, and r²SCAN+rVV10, optB88-vdW and BEEF-vdW are single points on those. The three vdW-DFs use VASP's recommended PAW datasets at 500 eV, and r²SCAN+rVV10 harder ones at 600 eV. The single points have real-space projectors, a dipole correction and on a metal a finer mesh of k-points than the relaxations. Smearing is Gaussian, of 0.15 eV on a metal and otherwise 0.03, and energies are extrapolated to none. At each density, rigid molecules with extended chains were packed from random starts, the learned potential PET-MAD-S with D3 relaxed and varied the best of those, and DFT relaxed the lowest few. The free molecule is the lowest of up to four conformers, with its chain extended. A second search on the potential began from the lowest arrangements of the heads and their protons that it had found with ethyl tails.", "known_errors": "This kind of calculation missed our marks against measured monolayers, each of which was compared at its measured density, or else at the one with the lowest energy per molecule. For 33 layers the change of work function was off by 0.5 to 0.6 eV (69 to 87%, by the functional), mostly too negative, which is about as poor as guessing one value. Only 8 of those were measured from a clean face, and there rev-vdW-DF2 was off by 0.4 eV (56%). The tilts of 22 were off by 23° (109%), mostly too large. The thicknesses of 13 were off by 18%, and the densities of 18 by 19%, both mostly too small. The energies are unchecked. A second, harder search of 55 random layers found a packing over 0.1 eV lower for 3 of them, by up to 0.3 eV (16%). It moved their changes of work function, which depend strongly on the packing, by about 0.14 eV (12%) on average, and by up to 1.6 eV. Finer k-points moved 16 layers' energies by at most 0.02 eV (0.3% on average). The layer is a perfect crystal with at most three molecules in its cell, on a flat face. So small a cell can space the heads unevenly, which overstates a layer's crowding. A real layer has disordered chains, domains and pinholes, and may rebuild the face, as thiolates do on Cu, Ag and Au by binding adatoms. The search started from the stated form of the head, with acidic protons free to move, so another form may be lower. No barrier to forming the layer, or to its falling apart, was calculated. The energies leave out the entropy that a gas loses on binding, and any solvent, so they don't by themselves say which density forms. ", "face": {"name": "bare AlN(10-10)", "made": "The slab was cut from the bulk crystal, with 4 bilayers and a bare, relaxed back. The lowest 2 are held. It keeps the lattice constants of r²SCAN+rVV10, and was relaxed again in each layer's own cell."}, "molecule": {"formula": "C₁₁H₂₃O₃P", "smiles": "OP(=O)(O)CCCCCCCCCC=C", "R": "undec-10-enyl"}, "equation": "R–PO(OH)₂ → RPO₃H* + H*", "notation": "* marks what is on the face, and a negative energy is downhill from the clean face and the gas. The H* is on one of the face's anions. A tilt is from the face's normal, and the thickness runs from the clean face's highest atom to each molecule's highest, both other than H, and is averaged over the cell's molecules. The change of work function is that of the vacuum level over the face, against that under the slab. It leaves out band bending.", "layers": [{"molecules_per_nm²": 4.32, "area_per_molecule_Å²": 23.2, "molecules_in_the_cell": 2, "k_points": "2×4", "energy_of_the_equation_per_molecule_eV": {"rev-vdW-DF2": -6.37, "r²SCAN+rVV10": -6.79, "optB88-vdW": -6.95, "BEEF-vdW": -5.93}, "energy_per_area_in_rev-vdW-DF2_eV_per_nm²": -27.5, "change_of_work_function_eV": {"rev-vdW-DF2": -0.99, "r²SCAN+rVV10": -0.92, "optB88-vdW": -0.98, "BEEF-vdW": -0.84}, "tilt_of_each_tail_degrees": [42, 37], "thickness_Å": 13.9, "gauche_bonds_within_the_cell's_tails": 0, "each_molecule's_bonds_to_the_face_Å": ["O–Al 1.80, O–Al 1.85, O–Al 1.88", "O–Al 1.80, O–Al 1.83, O–Al 1.84"], "packings_relaxed_with_the_potential": 480, "DFT's_other_packings_above_it_eV_per_molecule": [0.11, 0.38], "doubts": ["Some of these results are doubtful; see the notes after them."], "notes_on_the_results": {"doubts": ["Protons moved as it relaxed. In each cell the molecules have given 4 to the face, where by the equation they give 2. The values are of the relaxed structure.", "The molecules have pulled 1 Al a cell out of the face, so they may go on to etch it."]}}, {"molecules_per_nm²": 3.24, "area_per_molecule_Å²": 30.9, "molecules_in_the_cell": 1, "k_points": "3×3", "energy_of_the_equation_per_molecule_eV": {"rev-vdW-DF2": -7.27, "r²SCAN+rVV10": -7.68, "optB88-vdW": -7.8, "BEEF-vdW": -6.9}, "energy_per_area_in_rev-vdW-DF2_eV_per_nm²": -23.5, "change_of_work_function_eV": {"rev-vdW-DF2": 0.91, "r²SCAN+rVV10": 1.05, "optB88-vdW": 0.94, "BEEF-vdW": 1.1}, "tilt_of_each_tail_degrees": [53], "thickness_Å": 11.0, "gauche_bonds_within_the_cell's_tails": 0, "each_molecule's_bonds_to_the_face_Å": ["O–Al 1.75, O–Al 1.76"], "packings_relaxed_with_the_potential": 239, "DFT's_other_packings_above_it_eV_per_molecule": [0.03, 0.04], "notes_on_the_results": {"doubts": ["Protons moved as it relaxed. In each cell the molecules have given 2 to the face, where by the equation they give 1. The values are of the relaxed structure."]}}, {"molecules_per_nm²": 2.59, "area_per_molecule_Å²": 38.6, "molecules_in_the_cell": 2, "k_points": "2×3", "energy_of_the_equation_per_molecule_eV": {"rev-vdW-DF2": -7.2, "r²SCAN+rVV10": -7.61, "optB88-vdW": -7.72, "BEEF-vdW": -6.84}, "energy_per_area_in_rev-vdW-DF2_eV_per_nm²": -18.7, "change_of_work_function_eV": {"rev-vdW-DF2": 0.94, "r²SCAN+rVV10": 1.04, "optB88-vdW": 0.96, "BEEF-vdW": 1.1}, "tilt_of_each_tail_degrees": [63, 62], "thickness_Å": 9.5, "gauche_bonds_within_the_cell's_tails": 0, "each_molecule's_bonds_to_the_face_Å": ["O–Al 1.76, O–Al 1.77", "O–Al 1.75, O–Al 1.77"], "packings_relaxed_with_the_potential": 480, "DFT's_other_packings_above_it_eV_per_molecule": [0.02, 0.18], "notes_on_the_results": {"doubts": ["Protons moved as it relaxed. In each cell the molecules have given 4 to the face, where by the equation they give 2. The values are of the relaxed structure."]}}], "between_the_densities": {"molecules_per_nm²_with_the_lowest_energy_per_molecule": {"rev-vdW-DF2": 3.24, "r²SCAN+rVV10": 3.24, "optB88-vdW": 3.24, "BEEF-vdW": 3.24}, "one_density_is_within_0.05_eV_of_the_lowest_in_every_method": true, "energy_of_each_added_molecule_eV": {"from 2.59 to 3.24 per nm²": {"rev-vdW-DF2": -7.5, "r²SCAN+rVV10": -8.0, "optB88-vdW": -8.1, "BEEF-vdW": -7.1}, "from 3.24 to 4.32 per nm²": {"rev-vdW-DF2": -3.7, "r²SCAN+rVV10": -4.1, "optB88-vdW": -4.4, "BEEF-vdW": -3.0}}, "note": "An added molecule's energy is a small difference between two layers, which magnifies their errors several times."}, "structure_of_one_layer": {"molecules_per_nm²": 4.32, "cell_Å": [[8.213, 4.386, 0.0], [-2.343, 4.386, 0.0], [0.0, 0.0, 42.0]], "atoms_Å": ["Al 4.04 2.31 1.20 held", "N 3.22 3.86 1.00 held", "Al 4.31 5.10 1.76 held", "N 3.42 6.78 1.84 held", "Al 5.47 2.94 3.68 held", "N 4.58 4.61 3.64 held", "Al 5.67 5.85 4.51 held", "N 4.78 7.53 4.53 held", "Al 6.82 3.67 6.35", "N 5.94 5.35 6.32", "Al -1.18 2.19 7.23", "N -2.07 3.88 7.25", "Al -2.36 4.42 9.03", "N -0.89 1.70 9.04", "Al 0.17 2.90 9.97", "N -0.68 4.57 9.92", "Al 6.78 3.77 1.20 held", "N 5.96 5.32 1.00 held", "Al -1.16 2.18 1.76 held", "N -2.06 3.85 1.84 held", "Al -0.01 0.02 3.68 held", "N -0.90 1.68 3.64 held", "Al 0.20 2.93 4.51 held", "N -0.70 4.60 4.53 held", "Al 1.37 0.74 6.35", "N 0.47 2.41 6.33", "Al 1.58 3.65 7.21", "N 0.68 5.32 7.26", "Al 0.45 5.82 9.06", "N 1.80 3.05 9.03", "Al 2.04 6.13 11.92", "N 2.05 6.13 10.01", "Al 1.31 0.85 1.20 held", "N 0.48 2.39 1.00 held", "Al 1.58 3.64 1.76 held", "N 0.68 5.31 1.84 held", "Al 2.73 1.48 3.68 held", "N 1.84 3.15 3.64 held", "Al 2.93 4.39 4.51 held", "N 2.04 6.07 4.53 held", "Al 4.11 2.21 6.35", "N 3.21 3.88 6.33", "Al 4.29 5.13 7.27", "N 3.39 6.82 7.26", "Al 3.07 7.42 9.06", "N 4.59 4.66 9.02", "Al 5.63 5.86 9.89", "N 4.78 7.55 9.90", "O 0.38 2.30 11.66", "P 1.51 2.89 12.56", "O 2.66 1.87 12.60", "O 1.86 4.25 11.98", "C 0.90 3.11 14.24", "C 1.94 3.82 15.11", "C 1.35 4.41 16.40", "C 2.31 5.37 17.10", "C 1.70 6.02 18.34", "C 2.60 7.08 18.98", "C 1.98 7.70 20.23", "C 2.86 8.78 20.88", "C 2.29 9.31 22.20", "C 3.20 10.28 22.89", "C 2.83 11.45 23.41", "H 2.71 5.35 9.82", "H 0.59 2.13 14.65", "H -0.01 3.73 14.15", "H 2.77 3.12 15.35", "H 2.39 4.64 14.53", "H 0.43 4.96 16.14", "H 1.05 3.60 17.09", "H 3.24 4.83 17.38", "H 2.62 6.15 16.38", "H 0.73 6.48 18.06", "H 1.46 5.24 19.09", "H 2.81 7.88 18.24", "H 3.58 6.64 19.24", "H 0.99 8.13 19.99", "H 1.79 6.90 20.97", "H 3.00 9.62 20.17", "H 3.87 8.36 21.06", "H 2.10 8.45 22.87", "H 1.30 9.78 22.03", "H 4.25 9.97 22.96", "H 1.79 11.78 23.38", "H 3.55 12.11 23.90", "O 6.94 -0.87 12.34", "P 7.27 0.58 12.64", "O 8.30 1.12 11.62", "O 6.03 1.50 12.67", "C 8.01 0.71 14.29", "C 7.88 2.11 14.90", "C 8.41 2.21 16.33", "C 8.19 3.59 16.94", "C 8.70 3.72 18.38", "C 8.49 5.10 18.99", "C 9.04 5.22 20.41", "C 8.81 6.59 21.05", "C 9.44 6.69 22.44", "C 9.27 8.04 23.08", "C 8.77 8.26 24.30", "H 4.63 7.84 10.88", "H 9.06 0.40 14.20", "H 7.50 -0.03 14.93", "H 8.39 2.85 14.25", "H 6.81 2.40 14.89", "H 7.91 1.45 16.96", "H 9.49 1.96 16.35", "H 8.69 4.36 16.31", "H 7.11 3.83 16.92", "H 8.20 2.96 19.01", "H 9.78 3.47 18.41", "H 7.41 5.34 18.99", "H 8.97 5.86 18.34", "H 8.58 4.44 21.05", "H 10.12 5.00 20.40", "H 7.73 6.81 21.11", "H 9.24 7.38 20.39", "H 10.52 6.47 22.35", "H 9.03 5.91 23.10", "H 9.59 8.89 22.48", "H 8.44 7.43 24.94", "H 8.69 9.26 24.72", "H -0.85 4.90 10.88", "H 2.48 3.70 9.46"]}, "run_times": ["rev-vdW-DF2 relaxation of a molecule in VASP, with the learned potential PET-MAD-S choosing the steps, 3 runs (38 atoms): 414 to 546 s each on 32 vCPUs (AMD EPYC, Intel Xeon).", "single points of a molecule in VASP, in rev-vdW-DF2, optB88-vdW, BEEF-vdW (38 atoms): 464 s on 32 vCPUs (AMD EPYC).", "single points of a molecule in VASP, in r²SCAN+rVV10 (38 atoms): 563 s on 32 vCPUs (AMD EPYC).", "search over packings with the learned potential PET-MAD-S and D3, 21 runs (74 to 156 atoms): 721 to 2,416 s each on 32 vCPUs (AMD EPYC, Intel Xeon).", "rev-vdW-DF2 relaxation in VASP, with the learned potential PET-MAD-S choosing the steps, 12 runs (70 to 156 atoms): 219 to 1,680 s each on 32 vCPUs (AMD EPYC, Intel Xeon).", "rev-vdW-DF2 relaxation in VASP, with the learned potential PET-MAD-S choosing the steps, 5 runs (32 to 48 atoms): 236 to 1,816 s each on 16 vCPUs (AMD EPYC, Intel Xeon).", "single points in VASP, in rev-vdW-DF2, optB88-vdW, BEEF-vdW, 4 runs (70 to 156 atoms): 215 to 948 s each on 32 vCPUs (AMD EPYC).", "single points in VASP, in r²SCAN+rVV10, 6 runs (32 to 156 atoms): 361 to 1,535 s each on 32 vCPUs (AMD EPYC, Intel Xeon).", "single points in VASP, in rev-vdW-DF2, with spin, 3 runs (70 to 156 atoms): 187 to 887 s each on 32 vCPUs (AMD EPYC, Intel Xeon).", "single points in VASP, in rev-vdW-DF2, optB88-vdW, BEEF-vdW, 2 runs (32 to 48 atoms): 265 to 674 s each on 16 vCPUs (AMD EPYC).", "search over packings with the learned potential PET-MAD-S and D3, 10 runs (45 to 70 atoms): 270 to 680 s each on 16 vCPUs (AMD EPYC, Intel Xeon)."]}